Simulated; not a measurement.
{"material": "Pnnm PtO₂(010) on R-3 CaPdF₆(12-32)", "family": "junctions of semiconductors and insulators", "design": {"substrate": "CaPdF6", "film": "PtO2", "fit": 1}, "method": "One abrupt interface between two stoichiometric slabs in vacuum, at 0 K, with the film strained to the substrate. Indices are on the axes of each space group's standard setting. Each crystal was relaxed beforehand in r²SCAN+rVV10 in VASP. The learned potential PET-MAD ranked its faces and endings, and with D3 chose the arrangement, and but for magnetic metals and some other magnets set the film's thinning and inner displacements and each slab's far face, which DFT holds as they are. r²SCAN+rVV10 in our DFT code (PAW, 480 eV, dipole correction) relaxed up to 6 Å on each side of the interface, and the same atoms of each slab alone, for up to three pairs of endings. The values are those of the pair with the highest work of separation less the cost of its two cuts, which is the potential's less what the bare slabs gain in DFT. Band edges are those of the unstrained bulk crystals in HSE06, plus any spin–orbit shift from r²SCAN in VASP, lined up by the atoms' potentials in each slab's middle, and followed to the interface along any field there.", "check_against_measurements": {"summary": "The valence offsets were compared with published measurements on 103 pairs, whatever face was measured, and the conduction offsets on 40, many of them derived from measured gaps. They were 0.91 and 0.93 eV off (root mean square). Half of the valence offsets were within 0.38 eV, but 19 missed by over 1 eV, and the worst by 3.9 eV. Sorted afterwards, those with a face that is said to be made neutral by a partly filled plane, or with a warning of a field, did no better than predicting no change, and those with a gap of over 6 eV were about 1.2 eV off. The work and the dipole are unchecked. About a fifth of the library was added after this comparison: most of its magnets, ordered alloys and semimetals, every crystal of over 24 atoms, and those with Pr, Nd or a noble gas.", "properties": {"valence offset": {"bar": "missed, with a mean error in a change of 0.92 eV, against a bar of 0.35 and 1.76 for predicting no change", "least_change_taken_as_resolved": "0.95 eV"}, "conduction offset": {"bar": "missed, with a mean error in a change of 0.70 eV, against a bar of 0.35 and 1.42 for predicting no change", "least_change_taken_as_resolved": "0.95 eV"}}}, "known_limit": "Our DFT code often warns that a k-mesh, which is shifted off Γ, lacks the crystal's symmetry. For 107 bulk crystals with that warning, the HSE06 gaps were within 0.1 eV of VASP's. Its effect on the slabs is untested.", "warnings": ["Nothing tests how far the two crystals would react in time, or whether this interface could be grown. Other faces, endings or oxygen contents can give very different values."], "caution": "Some of these results are doubtful; see the notes after them.", "substrate": {"formula": "CaPdF6", "space_group": "R-3", "lattice_lengths_A": [5.058, 5.058, 14.7], "face": "(12-32)", "cells_in_the_ending": 1, "outer_planes_before_relaxing": "F₂, F at 0.4 Å, CaPd at 1.2 Å, F₂ at 1.7 Å (the cut goes through a plane of F₂, and leaves it partly filled, with F)", "on_the_relaxed_bare_face": "each element's outermost atom lies at a depth of 0.0 Å for F, 1.5 Å for Pd and 2.0 Å for Ca", "hse06_gap_eV": 4.43, "r2scan_rvv10_gap_without_spin_orbit_coupling_eV": 2.65, "spin_orbit_coupling_included": true, "bare_ionisation_energy_eV": 10.36, "bare_electron_affinity_eV": 5.93}, "film": {"formula": "PtO2", "space_group": "Pnnm", "lattice_lengths_A": [4.501, 4.525, 3.154], "face": "(010)", "cells_in_the_ending": 1, "outer_planes_before_relaxing": "O, Pt at 1.1 Å, O₂ at 2.2 Å (the cut goes through a plane of O₂, and leaves it partly filled, with O)", "on_the_relaxed_bare_face": "each element's outermost atom lies at a depth of 0.0 Å for O and 1.1 Å for Pt", "note": "The lattice lengths are the unstrained crystal's, and the bare levels the strained film's.", "hse06_gap_eV": 2.11, "r2scan_rvv10_gap_without_spin_orbit_coupling_eV": 0.87, "spin_orbit_coupling_included": true, "bare_ionisation_energy_eV": 8.58, "bare_electron_affinity_eV": 6.47}, "fit": "5 cells of PtO₂(010) on 1 of CaPdF₆(12-32), with [10-2] along [2-201], in 67.2 Å² and 246 atoms; the film is strained by −1.3% and −4.1% in the plane and +3.4% along its normal", "values": {"valence_offset_eV": 2.12, "conduction_offset_eV": -0.2, "work_of_separation_J_per_m2": 0.8, "shortest_distance_across_A": 1.94, "interface_dipole_eV": 0.34, "alignment": "straddling (type I), with the lower conduction edge in PtO₂ and the higher valence edge in PtO₂"}, "standard_errors": {}, "definitions": {"valence_offset_eV": "The film's valence edge less the substrate's.", "conduction_offset_eV": "The film's conduction edge less the substrate's.", "work_of_separation_J_per_m2": "The energy to part the interface into two relaxed slabs, with the film still strained.", "shortest_distance_across_A": "The shortest distance between an atom of the substrate and one of the film.", "interface_dipole_eV": "How far joining raises the film's levels against the substrate's, from where a common vacuum level puts them."}, "search": ["the learned potential PET-MAD, with D3's dispersion, relaxed 32 placings, and has a work of separation of 0.70 J/m² for this one", "CaPdF₆ ends, before relaxing and in one cell of its face, in F₂, F at 0.4 Å, CaPd at 1.2 Å, F₂ at 1.7 Å (the cut goes through a plane of F₂, and leaves it partly filled, with F)", "PtO₂ ends, before relaxing and in one cell of its face, in O, Pt at 1.1 Å, O₂ at 2.2 Å (the cut goes through a plane of O₂, and leaves it partly filled, with O)"], "other_endings": [], "bonding": "shortest distance across 1.94 Å (Pt–F, the film's atom first); contacts within 1.17 times their covalent radii and 0.7 Å of both atoms' shortest: Pt–F 3.0 per nm² at 1.94–2.05 Å, O–Pd 1.5 per nm² at 2.02 Å, O–Ca 1.5 per nm² at 2.36 Å", "structure": {"cell_A": [[7.624, 0.0, 0.0], [2.444, 8.817, 0.0], [0.0, 0.0, 57.6]], "symbols": "F F F Ca Pd F F F F F F Ca Pd F F F F F F Ca Pd F F F F F F Ca Pd F F F F F F Ca Pd F F F F F F Ca Pd F F F F F F Ca Pd F F F F F F Ca Pd F F F F F F Ca Pd F F F F F F Ca Pd F F F F F F Ca Pd F F F F F F Ca Pd F F F O Pt O O Pt O O Pt O O Pt O O Pt O O Pt O O Pt O O Pt O O Pt O O Pt O O Pt O O Pt O O Pt O O Pt O O Pt O O Pt O O Pt O O Pt O O Pt O O Pt O O Pt O O Pt O O Pt O O Pt O O Pt O O Pt O O Pt O O Pt O O Pt O O Pt O O Pt O O Pt O O Pt O O Pt O O Pt O O Pt O O Pt O O Pt O O Pt O O Pt O O Pt O O Pt O O Pt O O Pt O O Pt O O Pt O O Pt O O Pt O O Pt O O Pt O", "substrate_atoms": 96, "positions_from_the_learned_potential_A": [[2.48, 6.08, 6.72], [9.38, 8.66, 7.6], [7.56, 6.61, 7.59], [5.76, 7.08, 8.81], [9.35, 6.85, 8.26], [3.9, 0.4, 8.44], [3.07, 3.01, 9.11], [1.29, 1.03, 9.08], [3.52, 7.06, 8.94], [1.68, 5.16, 9.17], [8.55, 7.7, 9.81], [6.76, 1.02, 9.71], [3.0, 1.31, 9.89], [7.08, 3.24, 10.14], [6.79, 5.91, 10.33], [4.64, 4.48, 10.57], [4.74, 1.55, 10.65], [5.36, 8.34, 10.74], [2.14, 2.19, 11.34], [2.47, 4.45, 11.23], [6.35, 4.44, 11.45], [2.81, 6.66, 11.78], [7.5, 0.53, 11.81], [7.87, 7.66, 12.26], [8.07, 4.51, 12.27], [5.91, 2.98, 12.58], [5.61, 5.67, 12.71], [5.8, 7.89, 13.01], [9.61, 7.89, 13.01], [3.7, 1.28, 13.38], [3.24, 3.98, 13.46], [1.19, 2.28, 13.8], [3.7, 8.1, 13.84], [9.28, 6.4, 14.18], [6.37, 0.28, 14.26], [6.71, 2.49, 14.63], [2.9, 2.49, 14.63], [7.05, 4.7, 14.99], [6.59, 7.4, 15.08], [4.54, 5.7, 15.41], [4.61, 2.7, 15.46], [2.56, 1.01, 15.79], [2.1, 3.7, 15.88], [2.44, 5.92, 16.24], [6.26, 5.92, 16.24], [2.79, 8.13, 16.61], [7.5, 2.0, 16.69], [5.46, 0.31, 17.03], [7.97, 6.13, 17.07], [5.92, 4.43, 17.41], [5.46, 7.13, 17.49], [3.36, 0.52, 17.86], [7.17, 0.52, 17.86], [3.7, 2.73, 18.22], [3.24, 5.43, 18.31], [1.19, 3.73, 18.64], [1.26, 0.73, 18.69], [9.28, 7.85, 19.02], [6.37, 1.73, 19.11], [6.71, 3.94, 19.47], [2.9, 3.94, 19.47], [7.05, 6.15, 19.84], [4.15, 0.03, 19.93], [4.54, 7.15, 20.26], [4.61, 4.15, 20.3], [2.56, 2.46, 20.64], [2.1, 5.15, 20.72], [2.47, 7.37, 21.13], [6.24, 7.37, 21.06], [0.34, 0.84, 21.17], [7.23, 3.52, 21.79], [5.4, 1.53, 21.86], [7.97, 7.46, 21.91], [5.82, 5.9, 22.21], [5.37, 8.56, 22.28], [3.35, 1.93, 22.72], [7.14, 1.77, 22.62], [3.95, 4.14, 22.79], [3.26, 6.71, 23.56], [1.44, 4.81, 23.66], [1.22, 2.0, 23.47], [7.12, 0.04, 23.44], [6.33, 2.7, 24.11], [6.86, 4.9, 23.82], [3.23, 4.92, 24.37], [7.38, 7.08, 24.6], [3.43, 0.67, 24.67], [4.85, 7.52, 25.71], [5.01, 4.99, 25.09], [3.14, 3.14, 24.98], [2.49, 5.79, 25.96], [2.65, 8.0, 25.43], [6.61, 8.28, 25.91], [5.88, 0.3, 25.79], [7.74, 7.35, 27.34], [3.23, 0.38, 27.49], [8.19, 7.8, 50.88], [2.05, 7.2, 49.74], [8.68, 8.5, 48.58], [8.69, 5.84, 48.67], [7.16, 1.0, 47.45], [2.93, 8.46, 46.32], [8.02, 7.58, 46.25], [2.01, 7.17, 45.13], [8.68, 8.52, 43.99], [8.71, 5.88, 43.92], [7.16, 1.0, 42.79], [2.93, 8.47, 41.66], [8.02, 7.59, 41.58], [2.01, 7.17, 40.45], [8.68, 8.52, 39.31], [8.71, 5.88, 39.24], [7.16, 1.0, 38.11], [2.93, 8.47, 36.98], [8.02, 7.59, 36.9], [2.01, 7.17, 35.77], [8.68, 8.52, 34.63], [8.71, 5.88, 34.56], [7.16, 0.99, 33.44], [2.93, 8.45, 32.3], [8.02, 7.58, 32.23], [2.0, 7.17, 31.09], [8.67, 8.5, 29.91], [8.7, 5.88, 29.91], [7.18, 1.05, 28.82], [2.92, 8.52, 27.7], [5.68, 4.27, 50.88], [7.17, 3.68, 49.74], [6.17, 4.97, 48.58], [6.18, 2.31, 48.67], [7.1, 6.29, 47.45], [8.05, 4.94, 46.32], [5.52, 4.05, 46.25], [7.13, 3.65, 45.13], [6.18, 4.99, 43.99], [6.2, 2.35, 43.92], [7.1, 6.29, 42.79], [8.05, 4.94, 41.66], [5.52, 4.06, 41.58], [7.13, 3.65, 40.45], [6.18, 4.99, 39.31], [6.2, 2.35, 39.24], [7.1, 6.29, 38.11], [8.05, 4.94, 36.98], [5.52, 4.06, 36.9], [7.13, 3.65, 35.77], [6.18, 4.99, 34.63], [6.2, 2.35, 34.56], [7.1, 6.29, 33.44], [8.05, 4.93, 32.32], [5.51, 4.06, 32.26], [7.13, 3.63, 31.15], [6.16, 4.94, 30.0], [6.21, 2.34, 30.0], [7.04, 6.19, 28.8], [7.99, 4.74, 27.82], [3.18, 0.74, 50.88], [4.67, 0.15, 49.74], [3.67, 1.44, 48.58], [6.12, 7.6, 48.67], [4.6, 2.76, 47.45], [5.55, 1.41, 46.32], [3.01, 0.52, 46.25], [4.63, 0.12, 45.13], [3.68, 1.47, 43.99], [6.15, 7.64, 43.92], [4.6, 2.76, 42.79], [5.55, 1.41, 41.66], [3.02, 0.53, 41.58], [4.63, 0.12, 40.45], [3.68, 1.47, 39.31], [6.15, 7.64, 39.24], [4.6, 2.76, 38.11], [5.55, 1.41, 36.98], [3.02, 0.53, 36.9], [4.63, 0.12, 35.77], [3.68, 1.47, 34.63], [6.15, 7.64, 34.56], [4.59, 2.75, 33.44], [5.54, 1.39, 32.32], [3.02, 0.51, 32.23], [4.63, 0.11, 31.09], [3.67, 1.46, 29.94], [6.14, 7.61, 29.92], [4.63, 2.83, 28.86], [5.74, 1.74, 27.73], [3.12, 6.03, 50.88], [4.61, 5.44, 49.74], [3.61, 6.73, 48.58], [3.62, 4.08, 48.67], [4.54, 8.05, 47.45], [5.49, 6.7, 46.32], [2.95, 5.81, 46.25], [4.57, 5.41, 45.13], [3.62, 6.76, 43.99], [3.64, 4.11, 43.92], [4.54, 8.06, 42.79], [5.49, 6.7, 41.66], [2.96, 5.82, 41.58], [4.57, 5.41, 40.45], [3.62, 6.76, 39.31], [3.64, 4.11, 39.24], [4.54, 8.06, 38.11], [5.49, 6.7, 36.98], [2.96, 5.82, 36.9], [4.57, 5.41, 35.77], [3.62, 6.76, 34.63], [3.64, 4.11, 34.56], [4.54, 8.05, 33.44], [5.49, 6.7, 32.31], [2.94, 5.83, 32.24], [4.55, 5.41, 31.12], [3.58, 6.74, 29.91], [3.62, 4.13, 29.98], [4.56, 8.02, 28.77], [5.33, 6.42, 27.9], [8.24, 2.51, 50.88], [2.11, 1.91, 49.74], [1.11, 3.21, 48.58], [1.12, 0.55, 48.67], [2.04, 4.52, 47.45], [2.99, 3.17, 46.32], [8.08, 2.29, 46.25], [2.07, 1.88, 45.13], [1.11, 3.23, 43.99], [1.14, 0.58, 43.92], [2.04, 4.53, 42.79], [2.99, 3.18, 41.66], [8.08, 2.3, 41.58], [2.07, 1.88, 40.45], [1.11, 3.23, 39.31], [1.14, 0.58, 39.24], [2.04, 4.53, 38.11], [2.99, 3.18, 36.98], [8.08, 2.3, 36.9], [2.07, 1.88, 35.77], [1.11, 3.23, 34.63], [1.14, 0.58, 34.56], [2.04, 4.52, 33.44], [2.98, 3.16, 32.32], [8.09, 2.28, 32.25], [2.07, 1.86, 31.11], [1.09, 3.19, 29.93], [1.18, 0.59, 29.9], [2.03, 4.51, 28.83], [3.09, 3.29, 27.76]], "relaxed_positions_A": [[2.48, 6.08, 6.72], [9.38, 8.66, 7.6], [7.56, 6.61, 7.59], [5.76, 7.08, 8.81], [9.35, 6.85, 8.26], [3.9, 0.4, 8.44], [3.07, 3.01, 9.11], [1.29, 1.03, 9.08], [3.52, 7.06, 8.94], [1.68, 5.16, 9.17], [8.55, 7.7, 9.81], [6.76, 1.02, 9.71], [3.0, 1.31, 9.89], [7.08, 3.24, 10.14], [6.79, 5.91, 10.33], [4.64, 4.48, 10.57], [4.74, 1.55, 10.65], [5.36, 8.34, 10.74], [2.14, 2.19, 11.34], [2.47, 4.45, 11.23], [6.35, 4.44, 11.45], [2.81, 6.66, 11.78], [7.5, 0.53, 11.81], [7.87, 7.66, 12.26], [8.07, 4.51, 12.27], [5.91, 2.98, 12.58], [5.61, 5.67, 12.71], [5.8, 7.89, 13.01], [9.61, 7.89, 13.01], [3.7, 1.28, 13.38], [3.24, 3.98, 13.46], [1.19, 2.28, 13.8], [3.7, 8.1, 13.84], [9.28, 6.4, 14.18], [6.37, 0.28, 14.26], [6.71, 2.49, 14.63], [2.9, 2.49, 14.63], [7.05, 4.7, 14.99], [6.59, 7.4, 15.08], [4.54, 5.7, 15.41], [4.61, 2.7, 15.46], [2.56, 1.01, 15.79], [2.1, 3.7, 15.88], [2.44, 5.92, 16.24], [6.26, 5.92, 16.24], [2.79, 8.13, 16.61], [7.5, 2.0, 16.69], [5.46, 0.31, 17.03], [7.97, 6.13, 17.07], [5.92, 4.43, 17.41], [5.46, 7.13, 17.49], [3.36, 0.52, 17.86], [7.17, 0.52, 17.86], [3.7, 2.73, 18.22], [3.24, 5.43, 18.31], [1.19, 3.73, 18.64], [1.26, 0.73, 18.69], [9.28, 7.85, 19.02], [6.37, 1.73, 19.11], [6.71, 3.94, 19.47], [2.9, 3.94, 19.47], [7.05, 6.15, 19.84], [4.15, 0.03, 19.93], [4.54, 7.15, 20.26], [4.61, 4.15, 20.3], [2.56, 2.46, 20.64], [2.1, 5.15, 20.72], [2.48, 7.33, 21.2], [6.23, 7.37, 21.06], [0.22, 0.77, 21.29], [7.1, 3.42, 21.79], [5.27, 1.48, 21.92], [7.95, 7.49, 21.92], [5.82, 5.89, 22.19], [5.3, 8.53, 22.24], [3.23, 1.9, 22.82], [6.99, 1.71, 22.71], [3.89, 4.1, 22.72], [3.02, 6.67, 23.45], [1.29, 4.71, 23.48], [1.07, 1.96, 23.52], [6.91, 0.06, 23.65], [6.17, 2.66, 24.16], [6.71, 4.84, 23.89], [3.04, 4.89, 24.24], [6.99, 6.82, 24.89], [3.63, 0.58, 24.52], [4.33, 7.6, 25.6], [4.78, 5.04, 25.01], [3.0, 3.11, 24.88], [2.19, 5.63, 25.79], [2.13, 7.87, 25.72], [6.13, 8.16, 26.01], [5.41, 0.13, 26.13], [8.61, 7.34, 27.69], [3.15, 0.67, 27.4], [8.3, 7.95, 50.87], [2.16, 7.35, 49.73], [8.79, 8.65, 48.58], [8.8, 5.99, 48.66], [7.27, 1.15, 47.44], [3.05, 8.61, 46.31], [8.13, 7.73, 46.24], [2.12, 7.32, 45.12], [8.79, 8.67, 43.98], [8.82, 6.02, 43.91], [7.27, 1.15, 42.78], [3.04, 8.62, 41.65], [8.13, 7.74, 41.57], [2.12, 7.32, 40.44], [8.79, 8.67, 39.3], [8.82, 6.02, 39.23], [7.27, 1.15, 38.1], [3.04, 8.62, 36.97], [8.13, 7.74, 36.89], [2.12, 7.32, 35.76], [8.79, 8.67, 34.62], [8.82, 6.02, 34.55], [7.27, 1.14, 33.43], [3.04, 8.6, 32.31], [8.15, 7.71, 32.2], [2.13, 7.3, 31.07], [8.79, 8.66, 29.94], [8.82, 5.91, 29.98], [7.32, 1.2, 28.82], [3.13, 8.81, 27.65], [5.8, 4.42, 50.87], [7.28, 3.83, 49.73], [6.29, 5.12, 48.58], [6.3, 2.46, 48.66], [7.21, 6.44, 47.44], [8.17, 5.09, 46.31], [5.63, 4.2, 46.24], [7.24, 3.8, 45.12], [6.29, 5.14, 43.98], [6.32, 2.5, 43.91], [7.21, 6.44, 42.78], [8.16, 5.09, 41.65], [5.63, 4.21, 41.57], [7.24, 3.8, 40.44], [6.29, 5.14, 39.3], [6.32, 2.5, 39.23], [7.21, 6.44, 38.1], [8.16, 5.09, 36.97], [5.63, 4.21, 36.89], [7.24, 3.8, 35.76], [6.29, 5.14, 34.62], [6.32, 2.5, 34.55], [7.22, 6.44, 33.43], [8.16, 5.08, 32.33], [5.62, 4.21, 32.22], [7.23, 3.79, 31.11], [6.26, 5.11, 29.91], [6.31, 2.45, 30.0], [7.33, 6.36, 28.77], [8.13, 4.84, 27.8], [3.3, 0.89, 50.87], [4.78, 0.3, 49.73], [3.79, 1.59, 48.58], [6.24, 7.75, 48.66], [4.71, 2.91, 47.44], [5.67, 1.56, 46.31], [3.13, 0.67, 46.24], [4.74, 0.27, 45.12], [3.79, 1.62, 43.98], [6.26, 7.79, 43.91], [4.71, 2.91, 42.78], [5.66, 1.56, 41.65], [3.13, 0.68, 41.57], [4.74, 0.27, 40.44], [3.79, 1.62, 39.3], [6.26, 7.79, 39.23], [4.71, 2.91, 38.1], [5.66, 1.56, 36.97], [3.13, 0.68, 36.89], [4.74, 0.27, 35.76], [3.79, 1.62, 34.62], [6.26, 7.79, 34.55], [4.71, 2.91, 33.43], [5.65, 1.54, 32.33], [3.14, 0.65, 32.22], [4.75, 0.25, 31.08], [3.77, 1.6, 29.95], [6.32, 7.77, 29.85], [4.78, 2.93, 28.81], [5.94, 1.93, 27.66], [3.24, 6.18, 50.87], [4.72, 5.59, 49.73], [3.73, 6.88, 48.58], [3.74, 4.23, 48.66], [4.65, 8.2, 47.44], [5.61, 6.85, 46.31], [3.07, 5.96, 46.24], [4.68, 5.56, 45.12], [3.73, 6.91, 43.98], [3.76, 4.26, 43.91], [4.65, 8.2, 42.78], [5.6, 6.85, 41.65], [3.07, 5.97, 41.57], [4.68, 5.56, 40.44], [3.73, 6.91, 39.3], [3.76, 4.26, 39.23], [4.65, 8.2, 38.1], [5.6, 6.85, 36.97], [3.07, 5.97, 36.89], [4.68, 5.56, 35.76], [3.73, 6.91, 34.62], [3.76, 4.26, 34.55], [4.66, 8.2, 33.43], [5.61, 6.86, 32.29], [3.08, 5.96, 32.2], [4.69, 5.55, 31.07], [3.75, 6.88, 29.86], [3.77, 4.22, 29.95], [4.71, 8.23, 28.75], [5.79, 6.91, 27.56], [8.36, 2.66, 50.87], [2.22, 2.06, 49.73], [1.23, 3.36, 48.58], [1.23, 0.7, 48.66], [2.15, 4.67, 47.44], [3.11, 3.32, 46.31], [8.19, 2.44, 46.24], [2.18, 2.03, 45.12], [1.23, 3.38, 43.98], [1.26, 0.73, 43.91], [2.15, 4.68, 42.78], [3.1, 3.33, 41.65], [8.19, 2.45, 41.57], [2.18, 2.03, 40.44], [1.23, 3.38, 39.3], [1.26, 0.73, 39.23], [2.15, 4.68, 38.1], [3.1, 3.33, 36.97], [8.19, 2.45, 36.89], [2.18, 2.03, 35.76], [1.23, 3.38, 34.62], [1.26, 0.73, 34.55], [2.15, 4.68, 33.43], [3.09, 3.31, 32.32], [8.19, 2.43, 32.23], [2.18, 2.0, 31.12], [1.19, 3.31, 29.96], [1.28, 0.65, 29.96], [2.18, 4.57, 28.8], [3.27, 3.47, 27.66]], "largest_force_eV_per_A": 0.053}, "notes_on_the_results": {"warnings": ["CaPdF₆'s bare levels, and so the dipole, are those of its partly filled plane, and may be far from a real surface's. So may the line-up, where the crystals hardly bond.", "Alone, the slab of PtO₂ has states deep in its gap, as a face that isn't fully reconstructed does. Its bare levels, the dipole and the work may therefore be far from a real surface's, and so may the line-up where the crystals hardly bond.", "The joined cell has next to no gap in r²SCAN, so the offsets depend on how the states there are filled.", "The joined cell has rearranged, moving an atom of F in CaPdF₆ by 2.8 Å, and another search could end elsewhere.", "The crystals have begun to react or mix, and the values include that. These atoms have lost at least half of their shortest bonds to their own crystal, and are bonded to the other: 1 F of CaPdF₆ (from Pd to Pt)."]}, "run_times": ["structure search with the learned potential PET-MAD and D3 (246 atoms): 1,085 s on 16 vCPUs (AMD EPYC).", "r²SCAN+rVV10 potentials and edges of a bulk crystal in our DFT code, 2 runs (6 to 8 atoms): 5 to 11 s each on 16 vCPUs (AMD EPYC, Intel Xeon).", "HSE06 band edges of a bulk crystal in our DFT code, 2 runs (6 to 8 atoms): 6 to 24 s each on 16 vCPUs (AMD EPYC).", "r²SCAN+rVV10 relaxation of a slab in our DFT code, 3 runs (96 to 246 atoms): 112 to 1,400 s each on 16 vCPUs (Intel Xeon).", "r²SCAN+rVV10 single point of a slab in our DFT code (246 atoms): 437 s on 60 vCPUs (Intel Xeon).", "r²SCAN+rVV10 single point of a slab in our DFT code, 2 runs (96 to 150 atoms): 139 to 205 s each on 16 vCPUs (Intel Xeon)."]}